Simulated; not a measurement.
{"material": "F-43m AlSb(110) on C2/c Ta₂O₅(100)", "family": "junctions of semiconductors and insulators", "design": {"substrate": "Ta2O5", "film": "AlSb", "fit": 1}, "method": "One abrupt interface between two stoichiometric slabs in vacuum, at 0 K, with the film strained to the substrate. Indices are on the axes of each space group's standard setting. Each crystal was relaxed beforehand in r²SCAN+rVV10 in VASP. The learned potential PET-MAD ranked its faces and endings, and with D3 chose the arrangement, and but for magnetic metals and some other magnets set the film's thinning and inner displacements and each slab's far face, which DFT holds as they are. r²SCAN+rVV10 in our DFT code (PAW, 480 eV, dipole correction) relaxed up to 6 Å on each side of the interface, and the same atoms of each slab alone, for up to three pairs of endings. The values are those of the pair with the highest work of separation less the cost of its two cuts, which is the potential's less what the bare slabs gain in DFT. Band edges are those of the unstrained bulk crystals in HSE06, plus any spin–orbit shift from r²SCAN in VASP, lined up by the atoms' potentials in each slab's middle, and followed to the interface along any field there.", "check_against_measurements": {"summary": "The valence offsets were compared with published measurements on 103 pairs, whatever face was measured, and the conduction offsets on 40, many of them derived from measured gaps. They were 0.91 and 0.93 eV off (root mean square). Half of the valence offsets were within 0.38 eV, but 19 missed by over 1 eV, and the worst by 3.9 eV. Sorted afterwards, those with a face that is said to be made neutral by a partly filled plane, or with a warning of a field, did no better than predicting no change, and those with a gap of over 6 eV were about 1.2 eV off. The work and the dipole are unchecked. About a fifth of the library was added after this comparison: most of its magnets, ordered alloys and semimetals, every crystal of over 24 atoms, and those with Pr, Nd or a noble gas.", "properties": {"valence offset": {"bar": "missed, with a mean error in a change of 0.92 eV, against a bar of 0.35 and 1.76 for predicting no change", "least_change_taken_as_resolved": "0.95 eV"}, "conduction offset": {"bar": "missed, with a mean error in a change of 0.70 eV, against a bar of 0.35 and 1.42 for predicting no change", "least_change_taken_as_resolved": "0.95 eV"}}}, "known_limit": "Our DFT code often warns that a k-mesh, which is shifted off Γ, lacks the crystal's symmetry. For 107 bulk crystals with that warning, the HSE06 gaps were within 0.1 eV of VASP's. Its effect on the slabs is untested.", "warnings": ["This is the B form of Ta₂O₅, which is made under pressure, and not the form of usual films.", "Nothing tests how far the two crystals would react in time, or whether this interface could be grown. Other faces, endings or oxygen contents can give very different values."], "caution": "Some of these results are doubtful; see the notes after them.", "substrate": {"formula": "Ta2O5", "space_group": "C2/c", "lattice_lengths_A": [12.798, 4.838, 5.511], "face": "(100)", "cells_in_the_ending": 1, "outer_planes_before_relaxing": "O₂, Ta₂ at 0.8 Å, O₂ at 1.2 Å, O₂ at 2.5 Å", "on_the_relaxed_bare_face": "each element's outermost atom lies at a depth of 0.0 Å for O and 0.8 Å for Ta", "hse06_gap_eV": 4.69, "r2scan_rvv10_gap_without_spin_orbit_coupling_eV": 3.68, "spin_orbit_coupling_included": true, "bare_ionisation_energy_eV": 8.89, "bare_electron_affinity_eV": 4.2}, "film": {"formula": "AlSb", "space_group": "F-43m", "lattice_lengths_A": [6.165, 6.165, 6.165], "face": "(110)", "cells_in_the_ending": 1, "outer_planes_before_relaxing": "AlSb, AlSb at 2.2 Å", "on_the_relaxed_bare_face": "each element's outermost atom lies at a depth of 0.0 Å for Sb and 0.8 Å for Al", "note": "The lattice lengths are the unstrained crystal's, and the bare levels the strained film's.", "hse06_gap_eV": 1.55, "r2scan_rvv10_gap_without_spin_orbit_coupling_eV": 1.45, "spin_orbit_coupling_included": true, "bare_ionisation_energy_eV": 5.04, "bare_electron_affinity_eV": 3.49}, "fit": "4 cells of AlSb(110) on 4 of Ta₂O₅(100), with [1-1-2] along [011], in 106.6 Å² and 256 atoms; the film is strained by +2.8% and −3.5% in the plane and +0.2% along its normal", "values": {"valence_offset_eV": 4.07, "conduction_offset_eV": 0.93, "work_of_separation_J_per_m2": 0.58, "shortest_distance_across_A": 1.81, "interface_dipole_eV": 0.22, "alignment": "staggered (type II), with the lower conduction edge in Ta₂O₅ and the higher valence edge in AlSb"}, "standard_errors": {}, "definitions": {"valence_offset_eV": "The film's valence edge less the substrate's.", "conduction_offset_eV": "The film's conduction edge less the substrate's.", "work_of_separation_J_per_m2": "The energy to part the interface into two relaxed slabs, with the film still strained.", "shortest_distance_across_A": "The shortest distance between an atom of the substrate and one of the film.", "interface_dipole_eV": "How far joining raises the film's levels against the substrate's, from where a common vacuum level puts them."}, "search": ["the learned potential PET-MAD, with D3's dispersion, relaxed 32 placings, and has a work of separation of 0.66 J/m² for this one", "Ta₂O₅ ends, before relaxing and in one cell of its face, in O₂, Ta₂ at 0.8 Å, O₂ at 1.2 Å, O₂ at 2.5 Å", "AlSb ends, before relaxing and in one cell of its face, in AlSb, AlSb at 2.2 Å"], "other_endings": [], "bonding": "shortest distance across 1.81 Å (Al–O, the film's atom first); contacts within 1.17 times their covalent radii and 0.7 Å of both atoms' shortest: Al–O 4.7 per nm² at 1.81–1.90 Å, Sb–Ta 3.8 per nm² at 2.88–3.28 Å", "structure": {"cell_A": [[4.838, 5.511, 0.0], [-9.676, 11.022, 0.0], [0.0, 0.0, 56.0]], "symbols": "O O Ta Ta O O O O O O Ta Ta O O O O Ta Ta O O O O O O Ta Ta O O O O Ta Ta O O O O O O Ta Ta O O O O Ta Ta O O O O O O Ta Ta O O O O Ta Ta O O O O O O Ta Ta O O O O Ta Ta O O O O O O Ta Ta O O O O Ta Ta O O O O O O Ta Ta O O O O Ta Ta O O O O O O Ta Ta O O O O Ta Ta O O O O O O Ta Ta O O O O Ta Ta O O O O O O Ta Ta O O O O Ta Ta O O O O O O Ta Ta O O O O Ta Ta O O O O O O Ta Ta O O Al Sb Al Sb Al Sb Al Sb Al Sb Al Sb Al Sb Al Sb Al Sb Al Sb Al Sb Al Sb Al Sb Al Sb Al Sb Al Sb Al Sb Al Sb Al Sb Al Sb Al Sb Al Sb Al Sb Al Sb Al Sb Al Sb Al Sb Al Sb Al Sb Al Sb Al Sb Al Sb Al Sb Al Sb Al Sb Al Sb Al Sb Al Sb Al Sb Al Sb Al Sb Al Sb Al Sb Al Sb", "substrate_atoms": 168, "positions_from_the_learned_potential_A": [[-4.7, 10.65, 7.13], [-0.15, 7.9, 7.12], [-3.76, 9.16, 7.93], [-1.08, 6.4, 7.93], [-2.57, 7.63, 7.94], [-2.28, 10.39, 7.94], [-0.5, 6.5, 9.73], [-4.35, 9.25, 9.73], [-2.14, 8.37, 11.07], [-2.7, 5.62, 11.07], [-1.19, 6.85, 11.46], [-3.64, 9.61, 11.46], [-0.35, 10.56, 12.27], [-4.49, 7.8, 12.27], [-2.07, 6.73, 13.38], [-2.77, 9.49, 13.38], [-1.23, 10.45, 14.2], [-3.61, 7.7, 14.2], [-0.27, 8.93, 14.58], [-4.56, 6.17, 14.58], [-2.88, 8.06, 15.93], [-1.96, 10.81, 15.93], [-4.56, 9.95, 17.27], [-0.27, 7.19, 17.27], [-3.61, 8.42, 17.66], [-1.23, 5.66, 17.66], [-2.77, 6.63, 18.47], [-2.07, 9.39, 18.47], [-4.5, 8.3, 19.6], [-0.35, 5.56, 19.59], [-3.61, 6.49, 20.35], [-1.19, 9.29, 20.43], [-2.7, 10.51, 20.82], [-2.15, 7.76, 20.82], [-0.54, 9.67, 22.26], [-4.42, 6.83, 22.11], [-2.34, 5.74, 23.71], [-2.56, 8.54, 23.56], [-1.13, 9.67, 24.06], [-3.75, 7.07, 23.82], [0.0, 8.27, 24.7], [-4.77, 10.87, 25.0], [-4.7, 16.16, 7.13], [-4.99, 7.9, 7.12], [-3.76, 14.67, 7.93], [-1.08, 11.91, 7.93], [-2.57, 13.14, 7.94], [-7.12, 10.39, 7.94], [-5.33, 6.5, 9.73], [-4.35, 14.76, 9.73], [-6.98, 8.37, 11.07], [-2.7, 11.13, 11.07], [-1.19, 12.36, 11.46], [-3.64, 15.12, 11.46], [-5.19, 10.56, 12.27], [-4.49, 13.31, 12.27], [-2.07, 12.24, 13.38], [-7.6, 9.49, 13.38], [-6.07, 10.45, 14.2], [-3.61, 13.21, 14.2], [-5.11, 8.93, 14.58], [-4.56, 11.68, 14.58], [-2.88, 13.57, 15.93], [-6.8, 10.81, 15.93], [-4.56, 15.46, 17.27], [-5.11, 7.19, 17.27], [-3.61, 13.93, 17.66], [-1.23, 11.17, 17.66], [-2.77, 12.14, 18.47], [-6.91, 9.39, 18.47], [-4.48, 13.8, 19.61], [-0.34, 11.06, 19.62], [-3.66, 12.04, 20.48], [-6.04, 9.25, 20.33], [-7.55, 10.46, 20.82], [-2.15, 13.25, 20.82], [-5.29, 9.62, 22.11], [-4.24, 12.33, 22.35], [-2.22, 11.33, 24.01], [-7.55, 8.66, 23.85], [-5.98, 9.78, 23.8], [-3.63, 12.53, 24.14], [-5.05, 8.26, 24.57], [-9.35, 10.98, 24.2], [0.14, 5.14, 7.13], [-4.99, 13.41, 7.12], [1.07, 3.65, 7.93], [-5.92, 11.91, 7.93], [-7.41, 13.14, 7.94], [2.56, 4.88, 7.94], [-5.33, 12.01, 9.73], [0.49, 3.74, 9.73], [-6.98, 13.89, 11.07], [-7.54, 11.13, 11.07], [-6.03, 12.36, 11.46], [1.2, 4.09, 11.46], [-5.19, 16.07, 12.27], [0.35, 2.29, 12.27], [-6.91, 12.24, 13.38], [2.07, 3.98, 13.38], [3.61, 4.94, 14.2], [1.23, 2.19, 14.2], [-5.11, 14.44, 14.58], [0.27, 0.66, 14.58], [1.96, 2.55, 15.93], [2.88, 5.3, 15.93], [0.27, 4.44, 17.27], [-5.11, 12.7, 17.27], [1.23, 2.91, 17.66], [-6.07, 11.17, 17.66], [-7.6, 12.14, 18.47], [2.77, 3.88, 18.47], [0.35, 2.8, 19.57], [-5.19, 11.08, 19.64], [-8.47, 11.96, 20.29], [-6.07, 14.72, 20.33], [2.14, 4.97, 20.8], [-6.96, 13.19, 20.78], [-5.31, 15.12, 22.04], [0.42, 1.46, 21.97], [-6.86, 11.48, 23.57], [2.18, 3.19, 23.51], [3.71, 4.3, 23.78], [1.25, 1.52, 23.62], [-5.26, 13.94, 24.98], [0.1, 5.49, 24.68], [0.14, 10.65, 7.13], [-0.15, 2.39, 7.12], [1.07, 9.16, 7.93], [3.75, 6.4, 7.93], [2.27, 7.63, 7.94], [-2.28, 4.88, 7.94], [-0.5, 0.99, 9.73], [0.49, 9.25, 9.73], [-2.14, 2.86, 11.07], [2.14, 5.62, 11.07], [3.64, 6.85, 11.46], [1.2, 9.61, 11.46], [-0.35, 5.05, 12.27], [0.35, 7.8, 12.27], [2.77, 6.73, 13.38], [-2.77, 3.98, 13.38], [-1.23, 4.94, 14.2], [1.23, 7.7, 14.2], [-0.27, 3.41, 14.58], [0.27, 6.17, 14.58], [1.96, 8.06, 15.93], [-1.96, 5.3, 15.93], [0.27, 9.95, 17.27], [-0.27, 1.68, 17.27], [1.23, 8.42, 17.66], [3.61, 5.66, 17.66], [2.07, 6.63, 18.47], [-2.07, 3.88, 18.47], [0.34, 8.32, 19.63], [4.48, 5.54, 19.57], [1.21, 6.49, 20.34], [-1.2, 3.72, 20.33], [-2.69, 4.98, 20.8], [2.7, 7.73, 20.79], [-0.46, 4.16, 22.09], [0.53, 6.85, 22.14], [2.63, 5.81, 24.23], [-2.47, 2.94, 23.8], [-1.13, 4.3, 23.81], [1.12, 6.96, 23.89], [-0.06, 2.67, 24.67], [-4.56, 5.62, 25.07], [-2.65, 6.46, 48.06], [-2.03, 8.86, 48.88], [-0.73, 9.04, 46.54], [1.4, 7.38, 46.41], [-3.1, 6.3, 44.24], [-2.19, 8.77, 44.29], [-0.7, 9.05, 42.08], [1.41, 7.39, 42.08], [-3.12, 6.3, 39.9], [-2.22, 8.77, 39.9], [-0.7, 9.05, 37.72], [1.41, 7.39, 37.72], [-3.12, 6.3, 35.53], [-2.22, 8.77, 35.53], [-0.7, 9.05, 33.35], [1.41, 7.39, 33.35], [-3.14, 6.2, 31.13], [-2.28, 8.68, 31.24], [-0.99, 8.89, 28.94], [1.33, 7.49, 28.95], [-3.72, 5.97, 26.66], [-2.42, 8.49, 26.69], [-3.86, 10.59, 48.06], [-3.24, 13.0, 48.88], [-1.94, 13.18, 46.54], [-4.65, 6.01, 46.41], [-4.31, 10.43, 44.24], [-3.4, 12.9, 44.29], [-1.91, 13.19, 42.08], [-4.64, 6.01, 42.08], [-4.33, 10.43, 39.9], [-3.43, 12.9, 39.9], [-1.91, 13.19, 37.72], [-4.64, 6.01, 37.72], [-4.33, 10.43, 35.53], [-3.43, 12.9, 35.53], [-1.91, 13.19, 33.35], [-4.64, 6.01, 33.35], [-4.29, 10.43, 31.19], [-3.48, 12.94, 31.23], [-6.65, 7.72, 29.2], [-4.81, 5.83, 29.07], [-4.24, 10.44, 26.73], [-3.03, 12.7, 27.01], [-5.07, 14.73, 48.06], [0.38, 0.6, 48.88], [-7.98, 11.8, 46.54], [-5.86, 10.14, 46.41], [-5.52, 14.56, 44.24], [0.23, 0.5, 44.29], [-7.96, 11.81, 42.08], [-5.84, 10.15, 42.08], [-5.54, 14.57, 39.9], [0.2, 0.5, 39.9], [-7.96, 11.81, 37.72], [-5.84, 10.15, 37.72], [-5.54, 14.57, 35.53], [0.2, 0.5, 35.53], [-7.96, 11.81, 33.35], [-5.84, 10.15, 33.35], [-5.61, 14.61, 31.09], [0.16, 0.54, 31.22], [-7.8, 11.83, 29.22], [-5.74, 10.16, 29.0], [-5.01, 14.31, 26.78], [-8.64, 11.18, 26.88], [-1.44, 2.33, 48.06], [-0.83, 4.73, 48.88], [0.48, 4.91, 46.54], [2.61, 3.25, 46.41], [-1.89, 2.16, 44.24], [-0.98, 4.64, 44.29], [0.51, 4.92, 42.08], [2.62, 3.26, 42.08], [2.92, 7.68, 39.9], [-1.01, 4.64, 39.9], [0.51, 4.92, 37.72], [2.62, 3.26, 37.72], [2.92, 7.68, 35.53], [-1.01, 4.64, 35.53], [0.51, 4.92, 33.35], [2.62, 3.26, 33.35], [2.89, 7.72, 31.15], [-0.92, 4.67, 31.14], [0.45, 4.83, 28.82], [2.69, 3.28, 28.76], [-0.48, 2.08, 26.26], [-1.85, 3.97, 27.39]], "relaxed_positions_A": [[-4.7, 10.65, 7.13], [-0.15, 7.9, 7.12], [-3.76, 9.16, 7.93], [-1.08, 6.4, 7.93], [-2.57, 7.63, 7.94], [-2.28, 10.39, 7.94], [-0.5, 6.5, 9.73], [-4.35, 9.25, 9.73], [-2.14, 8.37, 11.07], [-2.7, 5.62, 11.07], [-1.19, 6.85, 11.46], [-3.64, 9.61, 11.46], [-0.35, 10.56, 12.27], [-4.49, 7.8, 12.27], [-2.07, 6.73, 13.38], [-2.77, 9.49, 13.38], [-1.23, 10.45, 14.2], [-3.61, 7.7, 14.2], [-0.27, 8.93, 14.58], [-4.56, 6.17, 14.58], [-2.88, 8.06, 15.93], [-1.96, 10.81, 15.93], [-4.56, 9.95, 17.27], [-0.27, 7.19, 17.27], [-3.61, 8.42, 17.66], [-1.23, 5.66, 17.66], [-2.77, 6.63, 18.47], [-2.07, 9.39, 18.47], [-4.5, 8.32, 19.58], [-0.35, 5.57, 19.58], [-3.62, 6.51, 20.38], [-1.18, 9.32, 20.48], [-2.7, 10.53, 20.8], [-2.15, 7.77, 20.79], [-0.54, 9.65, 22.27], [-4.4, 6.84, 22.11], [-2.3, 5.85, 23.79], [-2.59, 8.64, 23.47], [-1.09, 9.79, 24.12], [-3.71, 7.22, 23.82], [-0.04, 8.25, 24.69], [-4.82, 10.85, 24.98], [-4.7, 16.16, 7.13], [-4.99, 7.9, 7.12], [-3.76, 14.67, 7.93], [-1.08, 11.91, 7.93], [-2.57, 13.14, 7.94], [-7.12, 10.39, 7.94], [-5.33, 6.5, 9.73], [-4.35, 14.76, 9.73], [-6.98, 8.37, 11.07], [-2.7, 11.13, 11.07], [-1.19, 12.36, 11.46], [-3.64, 15.12, 11.46], [-5.19, 10.56, 12.27], [-4.49, 13.31, 12.27], [-2.07, 12.24, 13.38], [-7.6, 9.49, 13.38], [-6.07, 10.45, 14.2], [-3.61, 13.21, 14.2], [-5.11, 8.93, 14.58], [-4.56, 11.68, 14.58], [-2.88, 13.57, 15.93], [-6.8, 10.81, 15.93], [-4.56, 15.46, 17.27], [-5.11, 7.19, 17.27], [-3.61, 13.93, 17.66], [-1.23, 11.17, 17.66], [-2.77, 12.14, 18.47], [-6.91, 9.39, 18.47], [-4.48, 13.82, 19.6], [-0.34, 11.07, 19.6], [-3.68, 12.06, 20.48], [-6.04, 9.27, 20.36], [-7.56, 10.48, 20.8], [-2.15, 13.27, 20.81], [-5.33, 9.64, 22.12], [-4.29, 12.34, 22.29], [-2.27, 11.35, 23.95], [-7.61, 8.68, 23.82], [-6.07, 9.83, 23.81], [-3.68, 12.55, 24.13], [-5.12, 8.28, 24.55], [-9.29, 11.0, 23.99], [0.14, 5.14, 7.13], [-4.99, 13.41, 7.12], [1.07, 3.65, 7.93], [-5.92, 11.91, 7.93], [-7.41, 13.14, 7.94], [2.56, 4.88, 7.94], [-5.33, 12.01, 9.73], [0.49, 3.74, 9.73], [-6.98, 13.89, 11.07], [-7.54, 11.13, 11.07], [-6.03, 12.36, 11.46], [1.2, 4.09, 11.46], [-5.19, 16.07, 12.27], [0.35, 2.29, 12.27], [-6.91, 12.24, 13.38], [2.07, 3.98, 13.38], [3.61, 4.94, 14.2], [1.23, 2.19, 14.2], [-5.11, 14.44, 14.58], [0.27, 0.66, 14.58], [1.96, 2.55, 15.93], [2.88, 5.3, 15.93], [0.27, 4.44, 17.27], [-5.11, 12.7, 17.27], [1.23, 2.91, 17.66], [-6.07, 11.17, 17.66], [-7.6, 12.14, 18.47], [2.77, 3.88, 18.47], [0.37, 2.81, 19.54], [-5.2, 11.09, 19.6], [-8.48, 12.0, 20.3], [-6.05, 14.77, 20.39], [2.13, 5.0, 20.77], [-6.95, 13.21, 20.77], [-5.43, 15.13, 22.13], [0.44, 1.54, 21.94], [-6.83, 11.57, 23.56], [2.14, 3.39, 23.52], [3.74, 4.4, 23.95], [1.29, 1.68, 23.59], [-5.27, 13.89, 24.93], [0.34, 5.42, 24.48], [0.14, 10.65, 7.13], [-0.15, 2.39, 7.12], [1.07, 9.16, 7.93], [3.75, 6.4, 7.93], [2.27, 7.63, 7.94], [-2.28, 4.88, 7.94], [-0.5, 0.99, 9.73], [0.49, 9.25, 9.73], [-2.14, 2.86, 11.07], [2.14, 5.62, 11.07], [3.64, 6.85, 11.46], [1.2, 9.61, 11.46], [-0.35, 5.05, 12.27], [0.35, 7.8, 12.27], [2.77, 6.73, 13.38], [-2.77, 3.98, 13.38], [-1.23, 4.94, 14.2], [1.23, 7.7, 14.2], [-0.27, 3.41, 14.58], [0.27, 6.17, 14.58], [1.96, 8.06, 15.93], [-1.96, 5.3, 15.93], [0.27, 9.95, 17.27], [-0.27, 1.68, 17.27], [1.23, 8.42, 17.66], [3.61, 5.66, 17.66], [2.07, 6.63, 18.47], [-2.07, 3.88, 18.47], [0.34, 8.34, 19.61], [4.48, 5.55, 19.56], [1.2, 6.54, 20.36], [-1.15, 3.77, 20.42], [-2.69, 5.0, 20.8], [2.71, 7.75, 20.77], [-0.46, 4.12, 22.12], [0.54, 6.88, 22.13], [2.79, 6.07, 24.66], [-2.47, 2.99, 23.65], [-1.15, 4.38, 23.94], [1.13, 7.06, 23.89], [-0.11, 2.55, 24.58], [-4.62, 5.54, 25.02], [-2.72, 6.16, 47.88], [-2.1, 8.56, 48.7], [-0.8, 8.74, 46.37], [1.33, 7.08, 46.23], [-3.17, 5.99, 44.07], [-2.26, 8.47, 44.11], [-0.77, 8.75, 41.91], [1.34, 7.09, 41.91], [-3.19, 6.0, 39.72], [-2.29, 8.47, 39.72], [-0.77, 8.75, 37.54], [1.34, 7.09, 37.54], [-3.19, 6.0, 35.36], [-2.29, 8.47, 35.36], [-0.77, 8.75, 33.17], [1.34, 7.09, 33.17], [-3.15, 5.93, 31.0], [-2.28, 8.42, 30.99], [-0.81, 8.57, 28.76], [1.35, 7.01, 28.51], [-3.64, 5.8, 26.56], [-2.49, 8.47, 26.59], [-3.93, 10.29, 47.88], [-3.31, 12.69, 48.7], [-2.01, 12.87, 46.37], [-4.72, 5.7, 46.23], [-4.38, 10.13, 44.07], [-3.47, 12.6, 44.11], [-1.98, 12.88, 41.91], [-4.71, 5.71, 41.91], [-4.4, 10.13, 39.72], [-3.5, 12.6, 39.72], [-1.98, 12.88, 37.54], [-4.71, 5.71, 37.54], [-4.4, 10.13, 35.36], [-3.5, 12.6, 35.36], [-1.98, 12.88, 33.17], [-4.71, 5.71, 33.17], [-4.31, 10.16, 31.04], [-3.55, 12.68, 31.07], [-6.63, 7.49, 29.16], [-4.8, 5.61, 28.91], [-4.31, 10.38, 26.7], [-3.06, 12.64, 26.94], [-5.14, 14.42, 47.88], [0.31, 0.29, 48.7], [-8.05, 11.5, 46.37], [-5.93, 9.84, 46.23], [-5.59, 14.26, 44.07], [0.16, 0.2, 44.11], [-8.03, 11.51, 41.91], [-5.91, 9.84, 41.91], [-5.61, 14.26, 39.72], [0.13, 0.2, 39.72], [-8.03, 11.51, 37.54], [-5.91, 9.84, 37.54], [-5.61, 14.26, 35.36], [0.13, 0.2, 35.36], [-8.03, 11.51, 33.17], [-5.91, 9.84, 33.17], [-5.67, 14.35, 30.94], [0.05, 0.28, 31.08], [-7.92, 11.61, 29.12], [-5.82, 9.97, 28.89], [-5.09, 14.23, 26.79], [-8.85, 11.15, 26.77], [-1.51, 2.02, 47.88], [-0.9, 4.43, 48.7], [0.41, 4.61, 46.37], [2.54, 2.95, 46.23], [-1.96, 1.86, 44.07], [-1.05, 4.33, 44.11], [0.44, 4.62, 41.91], [2.55, 2.95, 41.91], [2.85, 7.37, 39.72], [-1.08, 4.33, 39.72], [0.44, 4.62, 37.54], [2.55, 2.95, 37.54], [2.85, 7.37, 35.36], [-1.08, 4.33, 35.36], [0.44, 4.62, 33.17], [2.55, 2.95, 33.17], [2.67, 7.35, 30.85], [-1.07, 4.25, 30.98], [0.3, 4.62, 28.7], [2.58, 3.07, 28.65], [-1.06, 1.66, 25.83], [-1.61, 4.1, 26.82]], "largest_force_eV_per_A": 0.062}, "notes_on_the_results": {"warnings": ["The joined cell has next to no gap in r²SCAN, so the offsets depend on how the states there are filled.", "The joined cell has rearranged, moving an atom of Al in AlSb by 1.2 Å, and another search could end elsewhere."]}, "run_times": ["structure search with the learned potential PET-MAD and D3 (256 atoms): 468 s on 16 vCPUs (Intel Xeon).", "r²SCAN+rVV10 potentials and edges of a bulk crystal in our DFT code, 2 runs (2 to 14 atoms): 8 to 9 s each on 16 vCPUs (AMD EPYC, Intel Xeon).", "HSE06 band edges of a bulk crystal in our DFT code, 2 runs (2 to 14 atoms): 10 to 15 s each on 16 vCPUs (AMD EPYC).", "r²SCAN+rVV10 relaxation of a slab in our DFT code, 4 runs (88 to 256 atoms): 56 to 3,114 s each on 16 vCPUs (AMD EPYC).", "r²SCAN+rVV10 single point of a slab in our DFT code, 3 runs (88 to 256 atoms): 109 to 621 s each on 16 vCPUs (AMD EPYC, Intel Xeon)."]}